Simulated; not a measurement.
{"series": "The Σ13 (431)[-111] symmetric tilt boundary in CsCl type crystals", "what_changes": "the crystal", "about": "These values are gathered from the members' own records, and the series may have further members that aren't given here. A pair of members is compared in the methods that have both. The methods disagree on it if two put it in opposite orders, each by more than any stated margin, and it's otherwise too close to tell if one is within that margin. Signs are counted likewise. A percentage is null where the mean size is within the margin. Agreement between methods doesn't show that they're right.", "quantities": [{"quantity": "the boundary's energy, in J/m²", "methods_and_checks": [{"for": ["CoAl"], "about": "DFT at 0 K in the DFT code, on the lowest form that a search with potentials found, but for any that was set aside. The boundary has the crystal's own composition. The parted faces keep the boundary's repeat, with no larger reconstruction, and may keep part of the boundary. A larger repeat or a further search may find a weaker cut. Our energies of conducting compounds' boundaries have no lab check, as we found no usable measurement."}, {"for": ["IrAl", "NiAl", "RhAl", "RuAl"], "about": "DFT at 0 K in the DFT code, on the lowest form that a search with potentials found, but for any that was set aside. r²SCAN relaxed it, and PBEsol and RPBE are single points, scaled to their own bulk volumes. The boundary has the crystal's own composition. The parted faces keep the boundary's repeat, with no larger reconstruction, and may keep part of the boundary. A larger repeat or a further search may find a weaker cut. Our energies of conducting compounds' boundaries have no lab check, as we found no usable measurement."}], "members": [{"member": "CoAl"}, {"member": "IrAl", "r²SCAN": 1.384, "PBEsol": 1.323, "RPBE": 1.139}, {"member": "NiAl", "note": "On average its cut runs about 2 Å to one side of the boundary's plane, so one face may keep most or all of the boundary.", "r²SCAN": 1.214, "PBEsol": 1.133, "RPBE": 0.99}, {"member": "RhAl", "r²SCAN": 1.542, "PBEsol": 1.482, "RPBE": 1.285}, {"member": "RuAl", "r²SCAN": 1.595, "PBEsol": 1.601, "RPBE": 1.417}]}, {"quantity": "the work of separation, in J/m²", "methods_and_checks": [{"for": ["CoAl"], "about": "DFT at 0 K in the DFT code, on the lowest form that a search with potentials found, but for any that was set aside. The boundary has the crystal's own composition. The parted faces keep the boundary's repeat, with no larger reconstruction, and may keep part of the boundary. A larger repeat or a further search may find a weaker cut. Our energies of conducting compounds' boundaries have no lab check, as we found no usable measurement."}, {"for": ["IrAl", "NiAl", "RhAl", "RuAl"], "about": "DFT at 0 K in the DFT code, on the lowest form that a search with potentials found, but for any that was set aside. r²SCAN relaxed it, and PBEsol and RPBE are single points, scaled to their own bulk volumes. The boundary has the crystal's own composition. The parted faces keep the boundary's repeat, with no larger reconstruction, and may keep part of the boundary. A larger repeat or a further search may find a weaker cut. Our energies of conducting compounds' boundaries have no lab check, as we found no usable measurement."}], "members": [{"member": "CoAl"}, {"member": "IrAl", "r²SCAN": 3.13, "PBEsol": 3.32, "RPBE": 2.57}, {"member": "NiAl", "note": "On average its cut runs about 2 Å to one side of the boundary's plane, so one face may keep most or all of the boundary.", "r²SCAN": 2.76, "PBEsol": 2.92, "RPBE": 2.23}, {"member": "RhAl", "r²SCAN": 2.87, "PBEsol": 3.07, "RPBE": 2.33}, {"member": "RuAl", "r²SCAN": 3.7, "PBEsol": 3.93, "RPBE": 3.11}]}, {"quantity": "the excess volume, in Å³/Å²", "methods_and_checks": [{"for": ["CoAl"], "about": "DFT at 0 K in the DFT code, on the lowest form that a search with potentials found, but for any that was set aside. The boundary has the crystal's own composition. The parted faces keep the boundary's repeat, with no larger reconstruction, and may keep part of the boundary. A larger repeat or a further search may find a weaker cut. Our energies of conducting compounds' boundaries have no lab check, as we found no usable measurement."}, {"for": ["IrAl", "NiAl", "RhAl", "RuAl"], "about": "DFT at 0 K in the DFT code, on the lowest form that a search with potentials found, but for any that was set aside. r²SCAN relaxed it, and PBEsol and RPBE are single points, scaled to their own bulk volumes. The boundary has the crystal's own composition. The parted faces keep the boundary's repeat, with no larger reconstruction, and may keep part of the boundary. A larger repeat or a further search may find a weaker cut. Our energies of conducting compounds' boundaries have no lab check, as we found no usable measurement."}], "members": [{"member": "CoAl"}, {"member": "IrAl", "r²SCAN": 0.38}, {"member": "NiAl", "note": "On average its cut runs about 2 Å to one side of the boundary's plane, so one face may keep most or all of the boundary.", "r²SCAN": 0.24}, {"member": "RhAl", "r²SCAN": 0.35}, {"member": "RuAl", "r²SCAN": 0.31}]}]}